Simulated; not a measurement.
{"formula": "K2CaAtO6", "space_group": "Fm-3m", "property": "relaxed structure and formation energy", "method": {"name": "r²SCAN", "program": "our DFT code", "known_error": "On oxides and halides in our tests, it missed measured formation enthalpies by 0.07 eV per atom and volumes by 1% on average."}, "notes": ["A learned potential took the relaxation's first steps, and DFT finished it. No distortion of lower symmetry was looked for, except any that an order of spins or orbitals brings, so the crystal may be unstable against one.", "The values with spin–orbit coupling rest on a further run, with no atom moved and the spins started along c. All the others leave it out. In our tests on six compounds, our DFT code and VASP differed by 0.01 eV per atom on average in the coupling's effect on the formation energy.", "The hull is built from a list of measured and predicted phases of these elements, in the same method. Most of those were relaxed by a learned potential and then loosely by DFT, which in a few left the potential's cell as it was.", "The states at the Fermi level are averaged over about 0.1 eV.", "Our list of phases has no other structure of this formula, so none was compared.", "Nearly all the compounds of At from which the hull is built are copies of like elements' compounds, so a missing competing phase is likelier than usual.", "Spin–orbit coupling, left out unless a result names it, is strong in At. In our r²SCAN tests it raised four astatides' formation energies by 0.2 eV per At atom, lowered KAtF₄'s by as much, and narrowed the astatides' gaps by up to 0.9 eV.", "Astatine has no stable isotope, so this crystal is radioactive.", "Without a U, r²SCAN can turn an insulating oxide or halide with moments into a metal.", "r²SCAN can give a metal moments that are too large, or that the real one lacks, and can choose the wrong order."], "caution": "Some of these results are doubtful; see the notes after them.", "structure": {"cell": {"a": 8.538}, "sites": [["K", "8c", 0.25, 0.25, 0.25], ["Ca", "4a", 0, 0, 0], ["At", "4b", 0.5, 0.5, 0.5], ["O", "24e", 0.2684, 0, 0]], "relaxed_in": "r²SCAN", "before_relaxation": {"source": "a guess, made by putting other elements into another crystal's structure, with its cell estimated from like compounds, by learned potentials and a fit to DFT's volumes", "space_group": "Fm-3m", "cell": {"a": 8.553}, "sites": [["K", "8c", 0.25, 0.25, 0.25], ["Ca", "4a", 0, 0, 0], ["At", "4b", 0.5, 0.5, 0.5], ["O", "24e", 0.2666, 0, 0]]}}, "values": {"formation_energy_eV_per_atom": -1.349, "energy_above_hull_meV_per_atom": 74, "band_gap_eV": 0.0, "states_at_fermi_level_per_eV_per_atom": 0.54, "unenhanced_sommerfeld_coefficient_mJ_per_K2_per_mol_of_atoms": 1.26, "density_g_per_cm3": 4.53, "volume_Å3_per_atom": 15.56, "magnetic_order": "ferromagnetic", "kind_of_order_is_decided_in_this_method": false, "net_moment_μB_per_formula_unit": 1.0, "formation_energy_with_spin_orbit_eV_per_atom": -1.27, "band_gap_with_spin_orbit_eV": 0.0, "states_at_fermi_level_with_spin_orbit_per_eV_per_atom": 0.54, "dimensions_of_bonding": 3, "is_polar": false, "nearest_neighbours_Å": {"At–O": 1.98, "Ca–O": 2.29, "K–O": 3.02}, "neighbours": {"K": "12 O at 3.02 Å [KO₁₂ cuboctahedron]", "Ca": "6 O at 2.29 Å [CaO₆ octahedron]", "At": "6 O at 1.98 Å", "O": "1 At at 1.98 Å, 1 Ca at 2.29 Å and 4 K at 3.02 Å"}, "shortest_distances_of_other_pairs_Å": {"K–Ca": 3.7}, "lowest_mixture_of_other_formulas": [{"formula": "Ca3AtO6", "space_group": "R-3", "share_of_atoms": 0.333, "formation_energy_eV_per_atom": -2.19, "structure_is_by_analogy": true}, {"formula": "KAtO3", "space_group": "P1", "share_of_atoms": 0.267, "formation_energy_eV_per_atom": -0.98, "structure_is_by_analogy": true}, {"formula": "KO2", "space_group": "Immm", "share_of_atoms": 0.24, "formation_energy_eV_per_atom": -0.945, "structure_is_by_analogy": true}, {"formula": "K5AtO6", "space_group": "C2/m", "share_of_atoms": 0.16, "formation_energy_eV_per_atom": -1.284, "structure_is_by_analogy": true}], "energy_above_that_mixture_meV_per_atom": 74}, "notes_on_the_results": {"notes": ["A rougher run with slight opposed spins ended close enough in energy to parallel spins that those may not be the lowest, so the kind of order isn't decided.", "Through its 6 O, Ca shares corners with 6 At. Through its 6 O, At shares corners with 6 Ca. That count leaves out K.", "The formation energy is relative to bcc K, fcc Ca, solid At₂ (a calculated form, as the solid has never been made) and O₂ molecules.", "The relaxed crystal is itself among the listed phases, one built by analogy with a form of K₂CaIO₆."]}, "run_times": {"relaxation_and_ground_state": ["The learned potential PET-MAD, first guess at the structure, which DFT may not use (10 atoms): 11 s on 4 vCPUs (AMD EPYC).", "Our DFT code, r²SCAN single point, 15 runs: from 3 s (10 atoms, 5×5×5 k-mesh, light settings) to 68 s (20 atoms, 64 k-points, spin-polarised, light settings) on 4 vCPUs (Intel Xeon), summing to 7.7 min.", "Our DFT code, r²SCAN single point (20 atoms, 64 k-points, spin-polarised, light settings): 34 s on 16 vCPUs (Intel Xeon).", "Our DFT code, r²SCAN relaxation (10 atoms, 6×6×6 k-mesh, spin-polarised, 3 steps): 14 s on 16 vCPUs (Intel Xeon).", "Our DFT code, r²SCAN single point with band energies (10 atoms, 8×8×8 k-mesh, bands at 68 k-points, spin-polarised): 12 s on 16 vCPUs (Intel Xeon).", "Our DFT code, r²SCAN single point with band energies (10 atoms, 8×8×8 k-mesh, bands at 2 k-points, spin-polarised): 38 s on 4 vCPUs (Intel Xeon).", "Our DFT code, r²SCAN single point with density of states (10 atoms, 5×5×5 k-mesh, 10×10×10 k-mesh for the density of states, spin-polarised): 18 s on 4 vCPUs (Intel Xeon).", "Our DFT code, r²SCAN+SOC single point with density of states (10 atoms, 5×5×5 k-mesh, 10×10×10 k-mesh for the density of states): 80 s on 16 vCPUs (Intel Xeon).", "Together these used 72 vCPU-minutes."]}}